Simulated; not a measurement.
{"formula": "Ba5Ta2O9(O2)", "space_group": "C2/c", "property": "phonon spectrum", "method": {"name": "harmonic phonons by finite displacements in r²SCAN", "program": "Our DFT code for the forces and phonopy 4.13 for the interpolation, with our own scripts for the force constants and sums", "known_error": "In our tests of r²SCAN, 11 of 136 crystals with a measured structure had an imaginary mode, and in 7 crystals whose lowest mode was at 20i to 73i cm⁻¹, VASP's lay within 9 cm⁻¹ of it."}, "notes": ["The force constants are from frozen waves at 6 distinct wavevectors, on a superlattice that is at least 12 Å across.", "The LO–TO splitting is from Born charges and ε∞ found by perturbation theory in our DFT code with r²SCAN.", "The zone's boundary is listed only where a wave doubles the cell.", "The dispersion's lines are in the reciprocal axes of the conventional cell, and run from Γ up to the wave that doubles the primitive cell. A point with * is interpolated, which is least sure for the lowest branches, and can make a real mode imaginary. At ζ = 0 the longitudinal modes have their shift for that direction. Only the lowest and the highest modes are listed, and … stands for the rest.", "A negative frequency is an imaginary one.", "Wavevectors q are in the reciprocal axes of the conventional cell. After ≡ comes the shortest equivalent one.", "The values leave out spin–orbit coupling.", "The remaining notes are on the crystal's structure and ground state.", "In a wide-gap oxide of Ti, V, Nb, Ta, Mo or W, the gap in r²SCAN is typically 0 to 15% below the measured edge of absorption, by our tests."], "caution": "Some of these results are doubtful; see the notes after them.", "values": {"has_imaginary_modes": null, "highest_frequency_cm-1": 856, "optical_frequencies_at_gamma_cm-1": [-7, 32, 33, 33, 38, 41, 42, 42, 54, 67, 68, 68, 79, 80, 83, 85, 87, 88, 89, 90, 92, 95, 96, 100, 101, 103, 105, 106, 108, 111, 112, 113, 114, 114, 116, 122, 122, 127, 128, 128, 135, 137, 148, 151, 154, 157, 157, 160, 164, 166, 167, 169, 170, 175, 179, 189, 195, 227, 236, 276, 293, 295, 298, 300, 300, 301, 302, 305, 320, 320, 322, 324, 329, 336, 338, 338, 370, 380, 396, 428, 428, 438, 438, 452, 452, 453, 453, 517, 576, 576, 593, 616, 616, 618, 620, 630, 631, 632, 632, 773, 795, 806, 810, 856, 856], "frequencies_at_zone_boundary_cm-1": {"q = (1, 0, 0) ≡ (0, 1, 0)": [-9, 48, 50, 54, 56, 56, 63, 63, 65, 65, 70, 72, 72, 75, 75, 76, 77, 79, 84, 84, 84, 84, 90, 94, 95, 98, 100, 106, 111, 115, 115, 116, 119, 120, 120, 124, 127, 127, 129, 137, 138, 138, 144, 149, 150, 156, 156, 158, 174, 181, 182, 186, 190, 193, 199, 203, 203, 207, 209, 209, 221, 225, 279, 279, 283, 285, 289, 295, 297, 316, 316, 323, 323, 326, 329, 329, 334, 342, 342, 343, 413, 416, 434, 434, 443, 443, 443, 444, 470, 475, 492, 494, 544, 546, 618, 620, 620, 622, 691, 700, 702, 712, 761, 761, 787, 789, 856, 856], "q = (0, 0, 1/2)": [17, 17, 21, 21, 24, 24, 34, 34, 44, 44, 53, 53, 61, 61, 71, 71, 82, 82, 86, 86, 87, 87, 93, 93, 96, 96, 100, 100, 103, 103, 106, 106, 111, 111, 112, 112, 118, 118, 124, 124, 127, 127, 129, 129, 152, 152, 157, 157, 159, 159, 162, 162, 167, 167, 169, 169, 177, 177, 192, 192, 232, 232, 294, 294, 299, 299, 300, 300, 303, 303, 320, 320, 324, 324, 331, 331, 339, 339, 375, 375, 394, 394, 428, 428, 438, 438, 452, 452, 453, 453, 576, 576, 594, 594, 617, 617, 621, 621, 630, 630, 633, 633, 797, 797, 809, 809, 856, 856], "q = (1/2, 1/2, 1/2)": [20, 36, 47, 49, 52, 57, 61, 63, 65, 69, 71, 71, 73, 75, 75, 77, 78, 81, 81, 84, 86, 86, 90, 93, 95, 97, 100, 102, 103, 106, 108, 112, 116, 119, 123, 125, 127, 129, 132, 132, 135, 142, 147, 149, 150, 151, 153, 155, 169, 172, 184, 184, 191, 194, 198, 203, 206, 206, 208, 211, 222, 222, 278, 280, 284, 286, 288, 289, 305, 308, 316, 321, 323, 326, 330, 334, 338, 339, 340, 350, 407, 408, 428, 429, 439, 439, 452, 452, 471, 472, 503, 503, 545, 545, 619, 621, 630, 631, 678, 689, 699, 703, 763, 764, 790, 790, 856, 856], "q = (1/2, 1/2, 0)": [21, 36, 46, 49, 52, 57, 59, 64, 66, 68, 68, 71, 74, 74, 76, 77, 79, 80, 82, 82, 85, 90, 92, 93, 94, 96, 98, 99, 107, 107, 111, 113, 117, 120, 121, 122, 124, 126, 132, 136, 136, 142, 145, 148, 151, 152, 155, 156, 168, 173, 184, 184, 185, 197, 200, 201, 204, 207, 207, 211, 222, 227, 280, 280, 283, 287, 289, 289, 297, 306, 322, 324, 324, 326, 326, 335, 338, 339, 341, 348, 406, 408, 428, 428, 439, 439, 452, 452, 470, 474, 502, 503, 545, 546, 619, 621, 630, 631, 678, 688, 701, 701, 764, 764, 789, 791, 856, 856], "q = (1, 0, 1/2) ≡ (0, 1, 1/2)": [27, 27, 53, 53, 56, 56, 64, 64, 68, 68, 72, 72, 73, 73, 77, 77, 78, 78, 81, 81, 88, 88, 90, 90, 98, 98, 104, 104, 108, 108, 114, 114, 121, 121, 125, 125, 128, 128, 132, 132, 137, 137, 147, 147, 153, 153, 156, 156, 175, 175, 185, 185, 195, 195, 201, 201, 203, 203, 209, 209, 221, 221, 279, 279, 284, 284, 293, 293, 310, 310, 315, 315, 325, 325, 328, 328, 340, 340, 343, 343, 414, 414, 434, 434, 443, 443, 443, 443, 472, 472, 493, 493, 545, 545, 618, 618, 621, 621, 694, 694, 708, 708, 761, 761, 788, 788, 856, 856]}, "dispersion_cm-1": {"(ζ, 0, 0)": {"ζ = 0": [0, 0, 0, 16, 32, 33, 35, 38, 41, 41, 42, 54, 68, 68, 74, 79, 80, 83, "…", 773, 795, 806, 810, 856, 856], "ζ = 1/2*": [25, 30, 43, 44, 55, 57, 59, 61, 63, 66, 71, 72, 74, 78, 79, "…", 764, 789, 790, 856, 856], "ζ = 1": [-9, 48, 50, 54, 56, 56, 63, 63, 65, 65, 70, 72, 72, 75, 75, "…", 761, 761, 787, 789, 856, 856]}, "(0, ζ, 0)": {"ζ = 0": [-7, 0, 0, 0, 33, 33, 38, 41, 41, 42, 50, 54, 67, 68, 68, 80, 83, 85, 87, "…", 773, 795, 806, 810, 856, 856], "ζ = 1/2*": [24, 32, 39, 47, 48, 51, 51, 60, 61, 63, 63, 69, 69, 71, 77, "…", 768, 776, 796, 798, 856, 856], "ζ = 1": [-9, 48, 50, 54, 56, 56, 63, 63, 65, 65, 70, 72, 72, 75, 75, "…", 761, 761, 787, 789, 856, 856]}, "(0, 0, ζ)": {"ζ = 0": [-7, 0, 0, 0, 32, 33, 33, 38, 41, 41, 42, 54, 68, 68, 68, 79, 80, 83, "…", 795, 800, 806, 810, 856, 856], "ζ = 1/4*": [7, 10, 11, 24, 29, 31, 31, 34, 35, 48, 50, 53, 64, 65, 70, "…", 795, 798, 807, 810, 856, 856], "ζ = 1/2": [17, 17, 21, 21, 24, 24, 34, 34, 44, 44, 53, 53, 61, 61, 71, 71, 82, 82, 86, 86, 87, 87, 93, 93, 96, 96, 100, 100, 103, 103, "…", 630, 630, 633, 633, 797, 797, 809, 809, 856, 856]}}, "density_of_states": {"bin_width_cm-1": 50, "percent_of_modes": [4, 21, 16, 12, 4, 6, 10, 2, 5, 4, 2, 1, 4, 2, 1, 3, 0, 2], "percent_imaginary": "<0.1"}, "mean_frequency_cm-1": null, "zero_point_energy_meV_per_atom": null, "vibrational_entropy_J_per_K_mol_atoms": null, "isochoric_heat_capacity_J_per_K_mol_atoms": null}, "structure": {"cell": {"a": 6.081, "b": 10.473, "c": 18.379, "beta": 91.6}, "sites": [["Ba", "4e", 0, 0.1628, 0.25], ["Ba", "8f", 0.0013, 0.4992, 0.3615], ["Ba", "8f", 0.0102, 0.1641, 0.4771], ["Ta", "8f", 0.0086, 0.1674, 0.6702], ["O", "4e", 0, 0.6859, 0.25], ["O", "8f", 0.0271, 0.0067, 0.6234], ["O", "8f", 0.1055, 0.4635, 0.5008], ["O", "8f", 0.2069, 0.2438, 0.8925], ["O", "8f", 0.2187, 0.0972, 0.757], ["O", "8f", 0.2403, 0.256, 0.3722]], "relaxed_in": "r²SCAN", "starting_structure": "a guess, made by putting other elements into another crystal's structure, and relaxing or resizing it with learned potentials"}, "ground_state": {"method": "r²SCAN", "program": "our DFT code", "energy_above_hull_meV_per_atom": 0, "magnetic_order": "none"}, "notes_on_the_results": {"notes": ["It isn't settled whether any mode is imaginary. The lowest calculated mode is 9i cm⁻¹ at the zone-boundary point q = (1, 0, 0) ≡ (0, 1, 0). That mode's stiffness is within the calculation's noise of zero. It has 48% of its kinetic energy on O, 35% on Ba and 17% on Ta. O moves furthest.", "The optical frequencies at Γ are without the shift of the longitudinal modes, which takes none above the highest.", "The sums over the modes don't count as values, since they need every mode to be real, which is in doubt. With every imaginary mode taken as a real one of the same size, the sums over the zone give a mean frequency of 274 cm⁻¹, a zero-point energy of 50.9 meV per atom, and at 298 K an entropy of 28.8 and a heat capacity of 20.8 J/(K·mol of atoms). The lowest gap in the spectrum runs from 236 to 276 cm⁻¹."]}, "run_times": {"this_property": ["Our DFT code, r²SCAN single point, 247 runs: from 14 s (36 atoms, 32 k-points) to 67 s (72 atoms, 16 k-points) on 16 vCPUs, summing to 2.3 h.", "Our DFT code, r²SCAN DFPT permittivity and Born charges with their ground state (36 atoms, 24 k-points, further k-points of its own for the field's response): 36 s on 16 vCPUs (AMD EPYC).", "phonopy, phonon spectrum and thermal properties from given force constants (36 atoms): 11 s on 4 vCPUs (AMD EPYC).", "phonopy, phonon density of states from given force constants (36 atoms): 4 s on 4 vCPUs (AMD EPYC).", "phonopy, phonon dispersion from given force constants (36 atoms): 2 s on 4 vCPUs (AMD EPYC).", "Together these used 36 vCPU-hours."]}}